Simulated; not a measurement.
{"material": "Fm-3m Li₂O(111) on 4H SiC(11-20)", "family": "junctions of semiconductors and insulators", "design": {"substrate": "SiC 4H", "film": "Li2O", "fit": 1}, "method": "One abrupt interface between two stoichiometric slabs in vacuum, at 0 K, with the film strained to the substrate. Indices are on the axes of each space group's standard setting. Each crystal was relaxed beforehand in r²SCAN+rVV10 in VASP. The learned potential PET-MAD ranked its faces and endings, and with D3 chose the arrangement, and but for magnetic metals and some other magnets set the film's thinning and inner displacements and each slab's far face, which DFT holds as they are. r²SCAN+rVV10 in our DFT code (PAW, 480 eV, dipole correction) relaxed up to 6 Å on each side of the interface, and the same atoms of each slab alone, for up to three pairs of endings. The values are those of the pair with the highest work of separation less the cost of its two cuts, which is the potential's less what the bare slabs gain in DFT. Band edges are those of the unstrained bulk crystals in HSE06, plus any spin–orbit shift from r²SCAN in VASP, lined up by the atoms' potentials in each slab's middle, and followed to the interface along any field there.", "check_against_measurements": {"summary": "The valence offsets were compared with published measurements on 103 pairs, whatever face was measured, and the conduction offsets on 40, many of them derived from measured gaps. They were 0.91 and 0.93 eV off (root mean square). Half of the valence offsets were within 0.38 eV, but 19 missed by over 1 eV, and the worst by 3.9 eV. Sorted afterwards, those with a face that is said to be made neutral by a partly filled plane, or with a warning of a field, did no better than predicting no change, and those with a gap of over 6 eV were about 1.2 eV off. The work and the dipole are unchecked. About a fifth of the library was added after this comparison: most of its magnets, ordered alloys and semimetals, every crystal of over 24 atoms, and those with Pr, Nd or a noble gas.", "properties": {"valence offset": {"bar": "missed, with a mean error in a change of 0.92 eV, against a bar of 0.35 and 1.76 for predicting no change", "least_change_taken_as_resolved": "0.95 eV"}, "conduction offset": {"bar": "missed, with a mean error in a change of 0.70 eV, against a bar of 0.35 and 1.42 for predicting no change", "least_change_taken_as_resolved": "0.95 eV"}}}, "known_limit": "Our DFT code often warns that a k-mesh, which is shifted off Γ, lacks the crystal's symmetry. For 107 bulk crystals with that warning, the HSE06 gaps were within 0.1 eV of VASP's. Its effect on the slabs is untested.", "warnings": ["Nothing tests how far the two crystals would react in time, or whether this interface could be grown. Other faces, endings or oxygen contents can give very different values."], "caution": "Some of these results are doubtful; see the notes after them.", "substrate": {"formula": "SiC", "space_group": "P6_3mc (4H)", "lattice_lengths_A": [3.074, 3.074, 10.063], "face": "(11-20)", "cells_in_the_ending": 1, "outer_planes_before_relaxing": "Si₄C₄, Si₄C₄ at 1.5 Å", "on_the_relaxed_bare_face": "each element's outermost atom lies at a depth of 0.0 Å for C and 0.2 Å for Si", "hse06_gap_eV": 3.14, "r2scan_rvv10_gap_without_spin_orbit_coupling_eV": 2.57, "spin_orbit_coupling_included": false, "bare_ionisation_energy_eV": 6.57, "bare_electron_affinity_eV": 3.43}, "film": {"formula": "Li2O", "space_group": "Fm-3m", "lattice_lengths_A": [4.565, 4.565, 4.565], "face": "(111)", "cells_in_the_ending": 1, "outer_planes_before_relaxing": "Li, O at 0.7 Å, Li at 1.3 Å, Li at 2.6 Å", "on_the_relaxed_bare_face": "each element's outermost atom lies at a depth of 0.0 Å for Li and 0.6 Å for O", "note": "The lattice lengths are the unstrained crystal's, and the bare levels the strained film's.", "hse06_gap_eV": 6.67, "r2scan_rvv10_gap_without_spin_orbit_coupling_eV": 5.72, "spin_orbit_coupling_included": false, "bare_ionisation_energy_eV": 4.9, "bare_electron_affinity_eV": -1.76}, "fit": "6 cells of Li₂O(111) on 1 of SiC(11-20), with [1-21] along [1-100], in 53.6 Å² and 222 atoms; the film is strained by +3.9% and −4.8% in the plane and +0.5% along its normal", "values": {"valence_offset_eV": -1.08, "conduction_offset_eV": 2.44, "work_of_separation_J_per_m2": 1.66, "shortest_distance_across_A": 1.66, "interface_dipole_eV": -2.75, "alignment": "straddling (type I), with the lower conduction edge in SiC and the higher valence edge in SiC"}, "standard_errors": {}, "definitions": {"valence_offset_eV": "The film's valence edge less the substrate's.", "conduction_offset_eV": "The film's conduction edge less the substrate's.", "work_of_separation_J_per_m2": "The energy to part the interface into two relaxed slabs, with the film still strained.", "shortest_distance_across_A": "The shortest distance between an atom of the substrate and one of the film.", "interface_dipole_eV": "How far joining raises the film's levels against the substrate's, from where a common vacuum level puts them."}, "search": ["the learned potential PET-MAD, with D3's dispersion, relaxed 32 placings, and has a work of separation of 1.79 J/m² for this one", "SiC ends, before relaxing and in one cell of its face, in Si₄C₄, Si₄C₄ at 1.5 Å", "Li₂O ends, before relaxing and in one cell of its face, in Li, O at 0.7 Å, Li at 1.3 Å, Li at 2.6 Å"], "other_endings": [], "bonding": "shortest distance across 1.66 Å (O–Si, the film's atom first); contacts within 1.17 times their covalent radii and 0.7 Å of both atoms' shortest: O–Si 3.7 per nm² at 1.66–1.68 Å, Li–C 11.2 per nm² at 2.08–2.34 Å, Li–Si 3.7 per nm² at 2.35–2.51 Å", "structure": {"cell_A": [[5.324, 0.0, 0.0], [0.0, 10.063, 0.0], [0.0, 0.0, 50.4]], "symbols": "Si Si Si Si C C C C Si Si Si Si C C C C Si Si Si Si C C C C Si Si Si Si C C C C Si Si Si Si C C C C Si Si Si Si C C C C Si Si Si Si C C C C Si Si Si Si C C C C Si Si Si Si C C C C Si Si Si Si C C C C Si Si Si Si C C C C Si Si Si Si C C C C Li O Li Li O Li Li O Li Li O Li Li O Li Li O Li Li O Li Li O Li Li O Li Li O Li Li O Li Li O Li Li O Li Li O Li Li O Li Li O Li Li O Li Li O Li Li O Li Li O Li Li O Li Li O Li Li O Li Li O Li Li O Li Li O Li Li O Li Li O Li Li O Li Li O Li Li O Li Li O Li Li O Li Li O Li Li O Li Li O Li Li O Li Li O Li Li O Li Li O Li Li O Li Li O Li", "substrate_atoms": 96, "positions_from_the_learned_potential_A": [[2.85, 0.12, 7.26], [2.47, 5.15, 7.26], [1.08, 2.62, 7.29], [4.24, 7.65, 7.29], [2.64, 1.85, 7.02], [2.68, 6.88, 7.02], [0.9, 4.35, 7.1], [4.42, 9.38, 7.1], [0.02, 10.05, 8.54], [5.3, 5.02, 8.54], [3.54, 2.51, 8.51], [1.78, 7.54, 8.51], [5.3, 1.87, 8.56], [0.02, 6.9, 8.56], [3.55, 4.39, 8.55], [1.77, 9.42, 8.55], [2.67, 10.06, 10.12], [2.65, 5.03, 10.12], [0.88, 2.52, 10.13], [4.44, 7.55, 10.13], [2.66, 1.89, 10.09], [2.66, 6.92, 10.09], [0.87, 4.41, 10.11], [4.45, 9.44, 10.11], [0.0, 10.06, 11.65], [5.32, 5.03, 11.65], [3.55, 2.51, 11.64], [1.78, 7.54, 11.64], [5.32, 1.88, 11.65], [0.0, 6.91, 11.65], [3.55, 4.41, 11.64], [1.78, 9.44, 11.64], [2.66, 10.06, 13.18], [2.66, 5.03, 13.18], [0.89, 2.52, 13.18], [4.44, 7.55, 13.18], [2.66, 1.88, 13.18], [2.66, 6.92, 13.18], [0.89, 4.41, 13.18], [4.44, 9.44, 13.18], [0.0, 10.06, 14.72], [0.0, 5.03, 14.72], [3.55, 2.52, 14.72], [1.77, 7.55, 14.72], [0.0, 1.88, 14.72], [0.0, 6.92, 14.72], [3.55, 4.41, 14.72], [1.77, 9.44, 14.72], [2.66, 10.06, 16.25], [2.66, 5.03, 16.25], [0.89, 2.52, 16.25], [4.44, 7.55, 16.25], [2.66, 1.88, 16.25], [2.66, 6.92, 16.25], [0.89, 4.41, 16.25], [4.44, 9.44, 16.25], [0.0, 10.06, 17.79], [0.0, 5.03, 17.79], [3.55, 2.52, 17.79], [1.77, 7.55, 17.79], [0.0, 1.88, 17.79], [0.0, 6.92, 17.79], [3.55, 4.41, 17.79], [1.77, 9.44, 17.79], [2.66, 0.0, 19.33], [2.66, 5.02, 19.33], [0.89, 2.52, 19.33], [4.44, 7.53, 19.33], [2.66, 1.89, 19.34], [2.66, 6.91, 19.32], [0.89, 4.4, 19.33], [4.43, 9.43, 19.31], [5.32, 10.06, 20.82], [0.01, 5.01, 20.88], [3.55, 2.52, 20.89], [1.77, 7.54, 20.84], [0.0, 1.88, 20.86], [5.31, 6.91, 20.87], [3.55, 4.41, 20.85], [1.77, 9.44, 20.87], [2.65, 0.02, 22.42], [2.7, 5.0, 22.44], [0.9, 2.52, 22.42], [4.42, 7.51, 22.44], [2.66, 1.89, 22.46], [2.65, 6.91, 22.4], [0.93, 4.39, 22.41], [4.39, 9.4, 22.37], [0.13, 0.14, 23.59], [0.01, 4.99, 23.92], [3.61, 2.61, 23.96], [1.52, 7.66, 23.63], [5.31, 1.87, 23.91], [5.29, 6.87, 23.96], [3.6, 4.43, 23.88], [1.71, 9.42, 23.91], [4.68, 2.78, 43.38], [0.27, 1.1, 42.74], [3.82, 4.45, 42.08], [0.3, 1.1, 40.78], [3.86, 4.45, 40.11], [4.74, 2.78, 39.46], [3.88, 4.45, 38.16], [4.76, 2.78, 37.49], [0.32, 1.1, 36.83], [4.77, 2.78, 35.51], [0.33, 1.1, 34.85], [3.87, 4.45, 34.18], [0.33, 1.1, 32.86], [3.88, 4.45, 32.2], [4.76, 2.78, 31.53], [3.9, 4.47, 30.27], [4.78, 2.82, 29.6], [0.28, 1.35, 28.72], [5.2, 2.77, 26.02], [3.08, 2.25, 25.5], [3.99, 5.79, 25.48], [4.68, 6.13, 43.38], [0.27, 4.45, 42.74], [3.82, 7.81, 42.08], [0.3, 4.45, 40.78], [3.86, 7.81, 40.11], [4.74, 6.13, 39.46], [3.88, 7.81, 38.16], [4.76, 6.13, 37.49], [0.32, 4.45, 36.83], [4.77, 6.13, 35.51], [0.33, 4.45, 34.85], [3.87, 7.81, 34.18], [0.33, 4.45, 32.86], [3.88, 7.81, 32.2], [4.76, 6.13, 31.53], [3.88, 7.73, 30.22], [4.78, 6.08, 29.52], [0.38, 4.39, 28.99], [4.68, 6.46, 27.71], [3.03, 6.28, 26.84], [4.06, 8.02, 26.13], [2.02, 4.45, 43.38], [2.93, 2.78, 42.74], [1.15, 6.13, 42.08], [2.96, 2.78, 40.78], [1.19, 6.13, 40.11], [2.07, 4.45, 39.46], [1.22, 6.13, 38.16], [2.1, 4.45, 37.49], [2.98, 2.78, 36.83], [2.11, 4.45, 35.51], [2.99, 2.78, 34.85], [1.21, 6.13, 34.18], [3.0, 2.78, 32.86], [1.22, 6.13, 32.2], [2.09, 4.45, 31.53], [1.27, 6.12, 30.24], [2.11, 4.4, 29.61], [3.05, 2.85, 28.98], [2.35, 4.13, 25.69], [0.55, 4.62, 25.47], [1.27, 6.38, 26.15], [4.68, 9.48, 43.38], [0.27, 7.81, 42.74], [3.82, 1.1, 42.08], [0.3, 7.81, 40.78], [3.86, 1.1, 40.11], [4.74, 9.48, 39.46], [3.88, 1.1, 38.16], [4.76, 9.48, 37.49], [0.32, 7.81, 36.83], [4.77, 9.49, 35.51], [0.33, 7.81, 34.85], [3.87, 1.1, 34.18], [0.33, 7.81, 32.86], [3.88, 1.1, 32.2], [4.76, 9.49, 31.53], [3.94, 1.1, 30.22], [4.8, 9.49, 29.6], [0.41, 7.84, 28.99], [4.92, 9.46, 27.69], [3.11, 9.43, 27.01], [4.04, 0.71, 26.12], [2.02, 7.81, 43.38], [2.93, 6.13, 42.74], [1.15, 9.49, 42.08], [2.96, 6.13, 40.78], [1.19, 9.48, 40.11], [2.07, 7.81, 39.46], [1.22, 9.49, 38.16], [2.1, 7.81, 37.49], [2.98, 6.13, 36.83], [2.11, 7.81, 35.51], [2.99, 6.13, 34.85], [1.21, 9.49, 34.18], [3.0, 6.13, 32.86], [1.22, 9.48, 32.2], [2.09, 7.81, 31.53], [1.23, 9.56, 30.21], [2.13, 7.8, 29.6], [2.89, 5.84, 28.71], [2.24, 7.81, 27.68], [0.41, 7.82, 27.06], [1.4, 9.21, 26.18], [2.02, 1.1, 43.38], [2.93, 9.48, 42.74], [1.15, 2.78, 42.08], [2.96, 9.48, 40.78], [1.19, 2.78, 40.11], [2.07, 1.1, 39.46], [1.22, 2.78, 38.16], [2.1, 1.1, 37.49], [2.98, 9.49, 36.83], [2.11, 1.1, 35.51], [2.99, 9.48, 34.85], [1.21, 2.78, 34.18], [3.0, 9.49, 32.86], [1.22, 2.78, 32.2], [2.09, 1.1, 31.53], [1.25, 2.76, 30.26], [2.14, 1.15, 29.49], [3.06, 9.45, 28.97], [2.11, 0.83, 27.62], [0.44, 0.97, 26.82], [1.51, 1.3, 25.31]], "relaxed_positions_A": [[2.85, 0.12, 7.26], [2.47, 5.15, 7.26], [1.08, 2.62, 7.29], [4.24, 7.65, 7.29], [2.64, 1.85, 7.02], [2.68, 6.88, 7.02], [0.9, 4.35, 7.1], [4.42, 9.38, 7.1], [0.02, 10.05, 8.54], [5.3, 5.02, 8.54], [3.54, 2.51, 8.51], [1.78, 7.54, 8.51], [5.3, 1.87, 8.56], [0.02, 6.9, 8.56], [3.55, 4.39, 8.55], [1.77, 9.42, 8.55], [2.67, 10.06, 10.12], [2.65, 5.03, 10.12], [0.88, 2.52, 10.13], [4.44, 7.55, 10.13], [2.66, 1.89, 10.09], [2.66, 6.92, 10.09], [0.87, 4.41, 10.11], [4.45, 9.44, 10.11], [0.0, 10.06, 11.65], [5.32, 5.03, 11.65], [3.55, 2.51, 11.64], [1.78, 7.54, 11.64], [5.32, 1.88, 11.65], [0.0, 6.91, 11.65], [3.55, 4.41, 11.64], [1.78, 9.44, 11.64], [2.66, 10.06, 13.18], [2.66, 5.03, 13.18], [0.89, 2.52, 13.18], [4.44, 7.55, 13.18], [2.66, 1.88, 13.18], [2.66, 6.92, 13.18], [0.89, 4.41, 13.18], [4.44, 9.44, 13.18], [0.0, 10.06, 14.72], [0.0, 5.03, 14.72], [3.55, 2.52, 14.72], [1.77, 7.55, 14.72], [0.0, 1.88, 14.72], [0.0, 6.92, 14.72], [3.55, 4.41, 14.72], [1.77, 9.44, 14.72], [2.66, 10.06, 16.25], [2.66, 5.03, 16.25], [0.89, 2.52, 16.25], [4.44, 7.55, 16.25], [2.66, 1.88, 16.25], [2.66, 6.92, 16.25], [0.89, 4.41, 16.25], [4.44, 9.44, 16.25], [0.0, 10.06, 17.79], [0.0, 5.03, 17.79], [3.55, 2.52, 17.79], [1.77, 7.55, 17.79], [0.0, 1.88, 17.79], [0.0, 6.92, 17.79], [3.55, 4.41, 17.79], [1.77, 9.44, 17.79], [2.66, 0.0, 19.32], [2.67, 5.02, 19.33], [0.89, 2.52, 19.33], [4.44, 7.53, 19.33], [2.66, 1.88, 19.34], [2.66, 6.91, 19.33], [0.89, 4.41, 19.33], [4.43, 9.43, 19.32], [5.32, 10.07, 20.82], [0.01, 5.01, 20.89], [3.55, 2.52, 20.89], [1.76, 7.54, 20.84], [0.01, 1.89, 20.86], [5.31, 6.91, 20.88], [3.55, 4.41, 20.86], [1.77, 9.44, 20.86], [2.65, 0.02, 22.42], [2.69, 4.98, 22.44], [0.9, 2.51, 22.43], [4.43, 7.51, 22.45], [2.67, 1.88, 22.45], [2.66, 6.89, 22.42], [0.92, 4.39, 22.43], [4.39, 9.39, 22.37], [0.12, 0.13, 23.6], [0.02, 4.98, 23.99], [3.62, 2.6, 23.96], [1.52, 7.66, 23.64], [5.31, 1.85, 23.92], [5.29, 6.87, 23.99], [3.61, 4.41, 23.89], [1.71, 9.41, 23.9], [4.68, 2.77, 43.43], [0.27, 1.1, 42.8], [3.82, 4.45, 42.13], [0.3, 1.1, 40.83], [3.86, 4.45, 40.16], [4.74, 2.77, 39.51], [3.88, 4.45, 38.21], [4.76, 2.77, 37.54], [0.32, 1.1, 36.88], [4.77, 2.78, 35.56], [0.33, 1.1, 34.9], [3.87, 4.45, 34.23], [0.33, 1.1, 32.92], [3.88, 4.45, 32.25], [4.76, 2.78, 31.59], [3.91, 4.48, 30.3], [4.78, 2.83, 29.64], [0.3, 1.37, 28.75], [5.25, 2.81, 26.03], [3.09, 2.24, 25.51], [3.61, 6.08, 25.12], [4.68, 6.13, 43.43], [0.27, 4.45, 42.8], [3.82, 7.81, 42.13], [0.3, 4.45, 40.83], [3.86, 7.81, 40.16], [4.74, 6.13, 39.51], [3.88, 7.81, 38.21], [4.76, 6.13, 37.54], [0.32, 4.45, 36.88], [4.77, 6.13, 35.56], [0.33, 4.45, 34.9], [3.87, 7.81, 34.23], [0.33, 4.45, 32.92], [3.88, 7.81, 32.25], [4.76, 6.13, 31.59], [3.88, 7.73, 30.24], [4.78, 6.07, 29.51], [0.38, 4.38, 29.01], [4.68, 6.4, 27.63], [3.02, 6.33, 26.78], [4.09, 8.05, 26.2], [2.02, 4.45, 43.43], [2.93, 2.77, 42.8], [1.15, 6.13, 42.13], [2.96, 2.77, 40.83], [1.19, 6.13, 40.16], [2.07, 4.45, 39.51], [1.22, 6.13, 38.21], [2.1, 4.45, 37.54], [2.98, 2.78, 36.88], [2.11, 4.45, 35.56], [2.99, 2.77, 34.9], [1.21, 6.13, 34.23], [3.0, 2.78, 32.92], [1.21, 6.13, 32.25], [2.09, 4.45, 31.59], [1.27, 6.12, 30.26], [2.11, 4.41, 29.64], [3.05, 2.86, 29.03], [2.44, 4.12, 25.73], [0.64, 4.58, 25.48], [1.21, 6.37, 26.15], [4.68, 9.48, 43.43], [0.27, 7.81, 42.8], [3.82, 1.1, 42.13], [0.3, 7.81, 40.83], [3.86, 1.1, 40.16], [4.74, 9.48, 39.51], [3.88, 1.1, 38.21], [4.76, 9.48, 37.54], [0.32, 7.81, 36.88], [4.77, 9.48, 35.56], [0.33, 7.81, 34.9], [3.87, 1.1, 34.23], [0.33, 7.81, 32.92], [3.88, 1.1, 32.25], [4.76, 9.48, 31.59], [3.95, 1.1, 30.26], [4.8, 9.49, 29.64], [0.39, 7.82, 29.0], [4.94, 9.49, 27.73], [3.13, 9.47, 27.04], [4.07, 0.74, 26.13], [2.02, 7.81, 43.43], [2.93, 6.13, 42.8], [1.15, 9.48, 42.13], [2.96, 6.13, 40.83], [1.19, 9.48, 40.16], [2.07, 7.81, 39.51], [1.22, 9.48, 38.21], [2.1, 7.81, 37.54], [2.98, 6.13, 36.88], [2.11, 7.81, 35.56], [2.99, 6.13, 34.9], [1.21, 9.48, 34.23], [3.0, 6.13, 32.92], [1.21, 9.48, 32.25], [2.09, 7.81, 31.59], [1.23, 9.55, 30.24], [2.13, 7.8, 29.63], [2.89, 5.86, 28.72], [2.24, 7.82, 27.69], [0.42, 7.84, 27.09], [1.41, 9.23, 26.21], [2.02, 1.1, 43.43], [2.93, 9.48, 42.8], [1.15, 2.78, 42.13], [2.96, 9.48, 40.83], [1.19, 2.77, 40.16], [2.07, 1.1, 39.51], [1.22, 2.78, 38.21], [2.1, 1.1, 37.54], [2.98, 9.48, 36.88], [2.11, 1.1, 35.56], [2.99, 9.48, 34.9], [1.21, 2.78, 34.23], [3.0, 9.48, 32.92], [1.21, 2.77, 32.25], [2.09, 1.1, 31.59], [1.25, 2.76, 30.3], [2.14, 1.16, 29.53], [3.06, 9.46, 28.99], [2.14, 0.88, 27.63], [0.46, 1.0, 26.86], [1.52, 1.31, 25.32]], "largest_force_eV_per_A": 0.052}, "notes_on_the_results": {"warnings": ["The joined cell has rearranged, moving an atom of Li in Li₂O by 2.0 Å, and another search could end elsewhere.", "The crystals have begun to react or mix, and the values include that. These atoms have lost at least half of their shortest bonds to their own crystal, and are bonded to the other: 2 Li of Li₂O (from O to C) and 1 O of Li₂O (from Li to Si)."]}, "run_times": ["structure search with the learned potential PET-MAD and D3 (222 atoms): 1,126 s on 16 vCPUs (AMD EPYC).", "r²SCAN+rVV10 potentials and edges of a bulk crystal in our DFT code, 2 runs (3 to 8 atoms): 4 to 9 s each on 16 vCPUs (AMD EPYC).", "HSE06 band edges of a bulk crystal in our DFT code, 2 runs (3 to 8 atoms): 4 to 6 s each on 16 vCPUs (AMD EPYC).", "r²SCAN+rVV10 relaxation of a slab in our DFT code, 3 runs (96 to 222 atoms): 53 to 419 s each on 16 vCPUs (AMD EPYC).", "r²SCAN+rVV10 single point of a slab in our DFT code, 3 runs (96 to 222 atoms): 15 to 191 s each on 16 vCPUs (AMD EPYC)."]}